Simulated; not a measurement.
{"series": "Pairs of Sn on a site of Hf with a defect on a site of Hf in monoclinic HfO2, at the charge -1", "what_changes": "the partner", "about": "These values are gathered from the members' own records, and the series may have further members that aren't given here. A pair of members is compared in the methods that have both. The methods disagree on it if two put it in opposite orders, each by more than any stated margin, and it's otherwise too close to tell if one is within that margin. Signs are counted likewise. A percentage is null where the mean size is within the margin. Agreement between methods doesn't show that they're right.", "quantities": [{"quantity": "the relaxation volume with the Fermi level tied to the valence band's edge, in Å³", "methods_and_checks": ["Plane-wave PAW DFT, from supercells' stresses, with each method on its own lattice. Against measurements, and as a share of their mean size, HSE06 missed the volumes of 12 dopants in Si, Ge, GaAs and diamond by 20% on average, the pressure shifts of 16 levels in Si, Ge, GaAs and InP by 19%, and the traceless dipoles of 6 defects in Si and diamond by 26%, with every clear sign right. Most of those levels' shifts are largely the band's own. No other host was checked, and so no oxide or nitride."], "members": [{"member": "Al on a site of Hf", "HSE06": -3.7, "DD-r²SCAN": -2.6, "r²SCAN": -2.3}, {"member": "Ba on a site of Hf", "HSE06": 19.5, "DD-r²SCAN": 19.7, "r²SCAN": 20.1}, {"member": "La on a site of Hf", "HSE06": 15.6, "DD-r²SCAN": 16.3, "r²SCAN": 16.5}, {"member": "Lu on a site of Hf", "HSE06": 6.1, "DD-r²SCAN": 6.6, "r²SCAN": 6.5, "HSEsol": 6.9}, {"member": "Ta on a site of Hf", "HSE06": 10.4, "DD-r²SCAN": 12.0, "r²SCAN": 11.6}, {"member": "Y on a site of Hf", "HSE06": 7.9, "DD-r²SCAN": 8.7, "r²SCAN": 8.8, "HSEsol": 8.8}], "agreement": {"margin": 0.7, "all methods": {"on_each_member's_sign": {"agree": 6, "disagree": 0}, "on_each_pair's_order": {"agree": 15, "disagree": 0}}, "DD-r²SCAN against HSE06": {"on_each_member's_sign": {"agree": 6, "disagree": 0}, "on_each_pair's_order": {"agree": 15, "disagree": 0}, "mean_difference": 0.817, "mean_absolute_difference_as_percent_of_the_mean_size": 7.8, "mean_absolute_difference_in_changes_between_members_as_percent_of_their_mean_size": 6.1}, "r²SCAN against HSE06": {"on_each_member's_sign": {"agree": 6, "disagree": 0}, "on_each_pair's_order": {"agree": 15, "disagree": 0}, "mean_difference": 0.9, "mean_absolute_difference_as_percent_of_the_mean_size": 8.5, "mean_absolute_difference_in_changes_between_members_as_percent_of_their_mean_size": 4.6}, "HSEsol against HSE06": {"on_each_member's_sign": {"agree": 2, "disagree": 0}, "on_each_pair's_order": {"agree": 1, "disagree": 0}, "mean_difference": 0.85, "mean_absolute_difference_as_percent_of_the_mean_size": 12.1, "mean_absolute_difference_in_changes_between_members_as_percent_of_their_mean_size": 5.6}}}]}